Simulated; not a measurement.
{"series": "Thermal ALD on θ-CuAl₂(001) from [CuI]3", "what_changes": "the co-reactant", "about": "These values are gathered from the members' own records, and the series may have further members that aren't given here. A pair of members is compared in the methods that have both. The methods disagree on it if two put it in opposite orders, each by more than any stated margin, and it's otherwise too close to tell if one is within that margin. Signs are counted likewise. A percentage is null where the mean size is within the margin. Agreement between methods doesn't show that they're right.", "quantities": [{"quantity": "the lowest temperature at which the film grows, limited or not, in K", "methods_and_checks": ["Our own mean-field simulations of thermal ALD on one face of the film, every 25 °C from 50 to 650 °C, with rate constants from plane-wave DFT: rev-vdW-DF2's structures and vibrations, and each functional's single points. Doses are 10 Pa of the precursor for 2 s and 100 Pa of each co-reactant for 10 s. optB88-vdW is close kin to rev-vdW-DF2, and RPBE has no dispersion, which can give a molecule a false barrier to landing. The model has only the film's own surface and buries free carbon only where a quantity says so, so it can miss the decomposition that ends a real window. It assumes that by-products never return, so that an uphill cycle can run, that a dose of Si or B limits itself, and that just one layer of a compound film can react in a cycle, and mixes freely. It also assumes that H and a co-reactant's own species don't crowd the precursor's, though in DFT's layers they do. Many windows rest on that, so a note gives rev-vdW-DF2's value with shared crowding where it differs. Each cycle has its own list of steps, whose choice can change a carbon-bearing precursor's growth hundreds of times, and decide whether there is any. A full layer can jam, since a step's products need their whole size in it, which can give a false lack of growth. Growth can be very sensitive to those sizes: making one residue 7% smaller cut one cycle's a hundredfold, and giving fragments that differ only in H their own sizes, in place of one, moved some onsets by over 200 K, in several functionals alike. Growth counts as the film's where it's near its composition, the precursor doesn't go on depositing with its residues, and no one foreign solid stays favoured, with over one atom a nm² of its foreign elements on the face, through all the doses (in unlimited growth, the precursor's) of the last cycle, or of most of the last ones where they swing. One usually is after some dose, so a real film may be impure. Growth doesn't count as self-limited where a longer dose of the precursor, or of a co-reactant with Al or Zn, was found to raise the deposit steeply, to several layers. All four functionals put every checked deposition from a halide, a carbonyl or RuO4 too far uphill, by about half of its enthalpy's mean size, so a lack of growth, or etching, may be false even where they agree. This model missed our pass mark against published processes (70% of each outcome right, and temperatures within 50 K, better than guessing their median and 75% in order). So did an earlier version, whose cases guided its changes. It ran at its own doses, on flat faces, and is fitted to no case, but wasn't built blind to any. Growth counted, self-limited or not, at any temperature that the paper tried, unless one foreign solid stayed favoured. The figures are rev-vdW-DF2's. Its new cases are too few for a pass. Of 6 processes that grew the metal, it grew it in 3, but all of those are just old cases with one more dose. In 6 that grew an oxide or a nitride, it grew no metal, but nothing else either. For 7 precursors, its temperatures of decomposition were a mean 219 K from the published ones (42% of the absolute temperature; +162 K with its sign), or 120 K (23%; +40 K) if their carbon can become graphite, against 85 K for guessing their median. Many of the published ones are only upper bounds, and one is disputed. On the old cases, which are no test of the changes, it grew the metal in 19 of the 24 that did (RPBE in 4, and rev-vdW-DF2 in 2 if every adsorbate crowds every other), and wrongly in 3 of the 11 that didn't. It was off by 78 K (16%; +58 K) in 18 lowest reported temperatures of growth, against 47 K for guessing, and by 267 K (50%; +255 K) in 8 of decomposition, or 126 K (24%; +37 K) with graphite, against 86 K. Temperatures outside 50 to 650 °C count as those ends, and without graphite 9 of the 15 precursors didn't decompose below 650 °C. Most of the processes that grew the metal burn the ligands of Ru, Rh or Ir, and none confirms the model's growth from a chloride, or of a silicide or an aluminide. The model also missed our pass mark on published processes for Co, Cu, Ni, Pt, W and four nitrides, with no silicide or aluminide among them. They were listed beforehand, but the model was then changed after runs on closely related cycles, and a few weren't calculated. In rev-vdW-DF2 it grew the metal in 13 of 15 that did (7 if every adsorbate crowds every other, and 4 in RPBE), though two of those were only a Cu precursor's own decomposition. The count stayed at 13 until more of nitrogen's steps were added, which made it 14, but that came after these results had been seen, so the gain is no test. It grew the metal in just 2 of 12 more that had been set aside as poorer tests. It grew a conducting nitride in 2 of 10 that did, and only from 450 °C. Of 28 that gave an oxide, another nitride or nothing, it wrongly grew the conductor in 11 (4 with that crowding), and nothing in 14. With O₂ or O₃ as the only co-reactant, all 12 processes of Co, Cu, Ni and W really gave oxides, but it gave the metal in 7. It was off by a mean 122 K (23% of the absolute temperature; +89 K with its sign) in 11 lowest reported temperatures of growth, most of all on the nitrides, against 79 K for guessing their median. In 11 temperatures of decomposition, many only bounds and none on Cu or Ni, it was off by 264 K (51%; +264 K), or 135 K (26%; +84 K) with graphite, against 66 K. Those figures count as 650 °C the 2 that didn't grow below that, and the 7 that didn't decompose (1 with graphite)."], "members": [{"member": "Al(C2H5)3", "note": "None up to 923 K in rev-vdW-DF2, r²SCAN+rVV10, optB88-vdW and RPBE. The cycles already deposit from 848 K in rev-vdW-DF2 (solid C), 798 K in r²SCAN+rVV10 (solid C) and 848 K in optB88-vdW (solid C), and only the favouring of that solid keeps this from counting. How much of it would form wasn't calculated. For this halide the functionals may err downhill. rev-vdW-DF2's enthalpy of 1/4 [CuI]4(g) → Cu(s) + 1/2 I2(g) at 25 °C is 0.16 eV, 62% under ωB97M-V's 0.42 (which uses the metal's measured sublimation), and optB88-vdW's is near it. So their growth, above all by the precursor alone, may be false or begin too cold. Any metal from the precursor by itself grows at this compound face's rates, though it would soon cover the face, so such growth may be false. In RPBE the equations couldn't be integrated at some temperatures up to 400 °C, which count as giving no growth. In rev-vdW-DF2 CuI's dose is over 10,000 times its vapour pressure at 50 to 175 °C, so it would probably just condense there. The model doesn't let it, so any growth there may be false. At 200 to 225 °C in optB88-vdW the cycles don't settle, but swing, and their mean is given. Such swings need the model's uniform layer, and may not be real. In rev-vdW-DF2 at 175 to 200 °C a dose converts or removes nearly all of the main solid in the one layer within reach, so with a deeper reach it might go on. Near or below the simulated amounts of Cu*, C2H5* and CH*, DFT's layers rebuild the face or react, so their saturation is unsure, and a real face may go on reacting."}, {"member": "Al(CH3)2Cl and then H2", "note": "None up to 923 K in rev-vdW-DF2, optB88-vdW and RPBE. The cycles already deposit from 648 K in RPBE (solid C), and only the favouring of that solid keeps this from counting. How much of it would form wasn't calculated. For this halide the functionals may err downhill. rev-vdW-DF2's enthalpy of 1/4 [CuI]4(g) → Cu(s) + 1/2 I2(g) at 25 °C is 0.16 eV, 62% under ωB97M-V's 0.42 (which uses the metal's measured sublimation), and optB88-vdW's is near it. So their growth, above all by the precursor alone, may be false or begin too cold. Any metal from the precursor by itself grows at this compound face's rates, though it would soon cover the face, so such growth may be false. In rev-vdW-DF2 CuI's dose is over 10,000 times its vapour pressure at 50 to 175 °C, so it would probably just condense there. The model doesn't let it, so any growth there may be false. Growth counts as self-limited at 250 to 275 °C in r²SCAN+rVV10, though it's unlimited at a lower temperature. Only thresholds tell the two apart, so it may still rise in step with the dose. Near or below the simulated amounts of Cu*, CH3*, CH* and Cl*, DFT's layers rebuild the face or react, so their saturation is unsure, and a real face may go on reacting.", "r²SCAN+rVV10": 748.0}, {"member": "Al(CH3)3", "note": "None up to 923 K in rev-vdW-DF2, optB88-vdW and RPBE. For this halide the functionals may err downhill. rev-vdW-DF2's enthalpy of 1/4 [CuI]4(g) → Cu(s) + 1/2 I2(g) at 25 °C is 0.16 eV, 62% under ωB97M-V's 0.42 (which uses the metal's measured sublimation), and optB88-vdW's is near it. So their growth, above all by the precursor alone, may be false or begin too cold. Any metal from the precursor by itself grows at this compound face's rates, though it would soon cover the face, so such growth may be false. In rev-vdW-DF2 CuI's dose is over 10,000 times its vapour pressure at 50 to 175 °C, so it would probably just condense there. The model doesn't let it, so any growth there may be false. Growth counts as self-limited at 225 to 300 °C in r²SCAN+rVV10, though it's unlimited at a lower temperature. Only thresholds tell the two apart, so it may still rise in step with the dose. Near or below the simulated amounts of Cu*, CH3* and CH*, DFT's layers rebuild the face or react, so their saturation is unsure, and a real face may go on reacting.", "r²SCAN+rVV10": 698.0}, {"member": "Al(CH3)3 and then H2", "note": "None up to 923 K in rev-vdW-DF2, optB88-vdW and RPBE. For this halide the functionals may err downhill. rev-vdW-DF2's enthalpy of 1/4 [CuI]4(g) → Cu(s) + 1/2 I2(g) at 25 °C is 0.16 eV, 62% under ωB97M-V's 0.42 (which uses the metal's measured sublimation), and optB88-vdW's is near it. So their growth, above all by the precursor alone, may be false or begin too cold. Any metal from the precursor by itself grows at this compound face's rates, though it would soon cover the face, so such growth may be false. In rev-vdW-DF2 CuI's dose is over 10,000 times its vapour pressure at 50 to 175 °C, so it would probably just condense there. The model doesn't let it, so any growth there may be false. Growth counts as self-limited at 275 to 300 °C in r²SCAN+rVV10, though it's unlimited at a lower temperature. Only thresholds tell the two apart, so it may still rise in step with the dose. Near or below the simulated amounts of Cu*, CH3* and CH*, DFT's layers rebuild the face or react, so their saturation is unsure, and a real face may go on reacting.", "r²SCAN+rVV10": 698.0}, {"member": "Al(CH3CH(CH2)CH3)3", "note": "None up to 923 K in rev-vdW-DF2, optB88-vdW and RPBE. For this halide the functionals may err downhill. rev-vdW-DF2's enthalpy of 1/4 [CuI]4(g) → Cu(s) + 1/2 I2(g) at 25 °C is 0.16 eV, 62% under ωB97M-V's 0.42 (which uses the metal's measured sublimation), and optB88-vdW's is near it. So their growth, above all by the precursor alone, may be false or begin too cold. Any metal from the precursor by itself grows at this compound face's rates, though it would soon cover the face, so such growth may be false. AlI3 leaves as fast as its vapour pressure in the model allows at 50 to 100 °C in optB88-vdW. That rate is an upper bound, and the pressure can be several powers of ten off, so any etching, onset or end of growth there is unsure. In rev-vdW-DF2 CuI's dose is over 10,000 times its vapour pressure at 50 to 175 °C, so it would probably just condense there. The model doesn't let it, so any growth there may be false. At 50 °C in rev-vdW-DF2; 50 to 75 °C in optB88-vdW the cycles don't settle, but swing, and their mean is given. Such swings need the model's uniform layer, and may not be real. In rev-vdW-DF2 at 50 to 275 °C a dose converts or removes nearly all of the main solid in the one layer within reach, so with a deeper reach it might go on. Near or below the simulated amounts of Cu*, CH* and I*, DFT's layers rebuild the face or react, so their saturation is unsure, and a real face may go on reacting.", "r²SCAN+rVV10": 348.0}, {"member": "Al(N(CH3)2)3 and then H2", "note": "None up to 923 K in rev-vdW-DF2, r²SCAN+rVV10, optB88-vdW and RPBE. For this halide the functionals may err downhill. rev-vdW-DF2's enthalpy of 1/4 [CuI]4(g) → Cu(s) + 1/2 I2(g) at 25 °C is 0.16 eV, 62% under ωB97M-V's 0.42 (which uses the metal's measured sublimation), and optB88-vdW's is near it. So their growth, above all by the precursor alone, may be false or begin too cold. Any metal from the precursor by itself grows at this compound face's rates, though it would soon cover the face, so such growth may be false. In rev-vdW-DF2 CuI's dose is over 10,000 times its vapour pressure at 50 to 175 °C, so it would probably just condense there. The model doesn't let it, so any growth there may be false. Growth counts as self-limited at 300 to 325 °C in RPBE, though it's unlimited at a lower temperature. Only thresholds tell the two apart, so it may still rise in step with the dose. At 275 to 300 °C in RPBE the cycles don't settle, but swing, and their mean is given. Such swings need the model's uniform layer, and may not be real. In rev-vdW-DF2 at 150 to 175 °C a dose converts or removes nearly all of the main solid in the one layer within reach, so with a deeper reach it might go on. Near or below the simulated amounts of Cu*, I* and N*, DFT's layers rebuild the face or react, so their saturation is unsure, and a real face may go on reacting."}, {"member": "AlCl3 and then H2", "note": "None up to 923 K in rev-vdW-DF2, r²SCAN+rVV10, optB88-vdW and RPBE. For this halide the functionals may err downhill. rev-vdW-DF2's enthalpy of 1/4 [CuI]4(g) → Cu(s) + 1/2 I2(g) at 25 °C is 0.16 eV, 62% under ωB97M-V's 0.42 (which uses the metal's measured sublimation), and optB88-vdW's is near it. So their growth, above all by the precursor alone, may be false or begin too cold. Any metal from the precursor by itself grows at this compound face's rates, though it would soon cover the face, so such growth may be false. In rev-vdW-DF2 CuI's dose is over 10,000 times its vapour pressure at 50 to 175 °C, so it would probably just condense there. The model doesn't let it, so any growth there may be false. Near or below the simulated amounts of Cu*, Cl* and I*, DFT's layers rebuild the face or react, so their saturation is unsure, and a real face may go on reacting."}, {"member": "AlH(CH3)2", "note": "None up to 923 K in r²SCAN+rVV10 and optB88-vdW. Perhaps lower in rev-vdW-DF2. With shared crowding, 348 K. The cycles already deposit from 373 K in optB88-vdW (solid CuI), and only the favouring of that solid keeps this from counting. How much of it would form wasn't calculated. For this halide the functionals may err downhill. rev-vdW-DF2's enthalpy of 1/4 [CuI]4(g) → Cu(s) + 1/2 I2(g) at 25 °C is 0.16 eV, 62% under ωB97M-V's 0.42 (which uses the metal's measured sublimation), and optB88-vdW's is near it. So their growth, above all by the precursor alone, may be false or begin too cold. Any metal from the precursor by itself grows at this compound face's rates, though it would soon cover the face, so such growth may be false. AlI3 leaves as fast as its vapour pressure in the model allows at 75 °C in optB88-vdW. That rate is an upper bound, and the pressure can be several powers of ten off, so any etching, onset or end of growth there is unsure. In rev-vdW-DF2 CuI's dose is over 10,000 times its vapour pressure at 50 to 175 °C, so it would probably just condense there. The model doesn't let it, so any growth there may be false. In rev-vdW-DF2 at 50 to 225 °C a dose converts or removes nearly all of the main solid in the one layer within reach, so with a deeper reach it might go on. Near or below the simulated amounts of Cu*, CH3*, CH* and I*, DFT's layers rebuild the face or react, so their saturation is unsure, and a real face may go on reacting.", "rev-vdW-DF2": 323.0, "RPBE": 398.0}, {"member": "AlH3(N(CH3)3)", "note": "None up to 923 K in rev-vdW-DF2, optB88-vdW and RPBE. For this halide the functionals may err downhill. rev-vdW-DF2's enthalpy of 1/4 [CuI]4(g) → Cu(s) + 1/2 I2(g) at 25 °C is 0.16 eV, 62% under ωB97M-V's 0.42 (which uses the metal's measured sublimation), and optB88-vdW's is near it. So their growth, above all by the precursor alone, may be false or begin too cold. Any metal from the precursor by itself grows at this compound face's rates, though it would soon cover the face, so such growth may be false. AlI3 leaves as fast as its vapour pressure in the model allows at 50 °C in r²SCAN+rVV10; 50 to 100 °C in optB88-vdW. That rate is an upper bound, and the pressure can be several powers of ten off, so any etching, onset or end of growth there is unsure. In rev-vdW-DF2 CuI's dose is over 10,000 times its vapour pressure at 50 to 175 °C, so it would probably just condense there. The model doesn't let it, so any growth there may be false. In rev-vdW-DF2 at 50 to 300 °C a dose converts or removes nearly all of the main solid in the one layer within reach, so with a deeper reach it might go on. Near or below the simulated amounts of Cu* and I*, DFT's layers rebuild the face or react, so their saturation is unsure, and a real face may go on reacting.", "r²SCAN+rVV10": 748.0}, {"member": "AlI3 and then H2", "note": "None up to 923 K in rev-vdW-DF2, r²SCAN+rVV10, optB88-vdW and RPBE. For this halide the functionals may err downhill. rev-vdW-DF2's enthalpy of 1/4 [CuI]4(g) → Cu(s) + 1/2 I2(g) at 25 °C is 0.16 eV, 62% under ωB97M-V's 0.42 (which uses the metal's measured sublimation), and optB88-vdW's is near it. So their growth, above all by the precursor alone, may be false or begin too cold. Any metal from the precursor by itself grows at this compound face's rates, though it would soon cover the face, so such growth may be false. In rev-vdW-DF2 CuI's dose is over 10,000 times its vapour pressure at 50 to 175 °C, so it would probably just condense there. The model doesn't let it, so any growth there may be false. Near or below the simulated amounts of Cu* and I*, DFT's layers rebuild the face or react, so their saturation is unsure, and a real face may go on reacting."}]}, {"quantity": "the width of the film's window of self-limited growth up to 400 °C, in K (25 for each temperature in it)", "methods_and_checks": ["Our own mean-field simulations of thermal ALD on one face of the film, every 25 °C from 50 to 650 °C, with rate constants from plane-wave DFT: rev-vdW-DF2's structures and vibrations, and each functional's single points. Doses are 10 Pa of the precursor for 2 s and 100 Pa of each co-reactant for 10 s. optB88-vdW is close kin to rev-vdW-DF2, and RPBE has no dispersion, which can give a molecule a false barrier to landing. The model has only the film's own surface and buries free carbon only where a quantity says so, so it can miss the decomposition that ends a real window. It assumes that by-products never return, so that an uphill cycle can run, that a dose of Si or B limits itself, and that just one layer of a compound film can react in a cycle, and mixes freely. It also assumes that H and a co-reactant's own species don't crowd the precursor's, though in DFT's layers they do. Many windows rest on that, so a note gives rev-vdW-DF2's value with shared crowding where it differs. Each cycle has its own list of steps, whose choice can change a carbon-bearing precursor's growth hundreds of times, and decide whether there is any. A full layer can jam, since a step's products need their whole size in it, which can give a false lack of growth. Growth can be very sensitive to those sizes: making one residue 7% smaller cut one cycle's a hundredfold, and giving fragments that differ only in H their own sizes, in place of one, moved some onsets by over 200 K, in several functionals alike. Growth counts as the film's where it's near its composition, the precursor doesn't go on depositing with its residues, and no one foreign solid stays favoured, with over one atom a nm² of its foreign elements on the face, through all the doses (in unlimited growth, the precursor's) of the last cycle, or of most of the last ones where they swing. One usually is after some dose, so a real film may be impure. Growth doesn't count as self-limited where a longer dose of the precursor, or of a co-reactant with Al or Zn, was found to raise the deposit steeply, to several layers. All four functionals put every checked deposition from a halide, a carbonyl or RuO4 too far uphill, by about half of its enthalpy's mean size, so a lack of growth, or etching, may be false even where they agree. This model missed our pass mark against published processes (70% of each outcome right, and temperatures within 50 K, better than guessing their median and 75% in order). So did an earlier version, whose cases guided its changes. It ran at its own doses, on flat faces, and is fitted to no case, but wasn't built blind to any. Growth counted, self-limited or not, at any temperature that the paper tried, unless one foreign solid stayed favoured. The figures are rev-vdW-DF2's. Its new cases are too few for a pass. Of 6 processes that grew the metal, it grew it in 3, but all of those are just old cases with one more dose. In 6 that grew an oxide or a nitride, it grew no metal, but nothing else either. For 7 precursors, its temperatures of decomposition were a mean 219 K from the published ones (42% of the absolute temperature; +162 K with its sign), or 120 K (23%; +40 K) if their carbon can become graphite, against 85 K for guessing their median. Many of the published ones are only upper bounds, and one is disputed. On the old cases, which are no test of the changes, it grew the metal in 19 of the 24 that did (RPBE in 4, and rev-vdW-DF2 in 2 if every adsorbate crowds every other), and wrongly in 3 of the 11 that didn't. It was off by 78 K (16%; +58 K) in 18 lowest reported temperatures of growth, against 47 K for guessing, and by 267 K (50%; +255 K) in 8 of decomposition, or 126 K (24%; +37 K) with graphite, against 86 K. Temperatures outside 50 to 650 °C count as those ends, and without graphite 9 of the 15 precursors didn't decompose below 650 °C. Most of the processes that grew the metal burn the ligands of Ru, Rh or Ir, and none confirms the model's growth from a chloride, or of a silicide or an aluminide. The model also missed our pass mark on published processes for Co, Cu, Ni, Pt, W and four nitrides, with no silicide or aluminide among them. They were listed beforehand, but the model was then changed after runs on closely related cycles, and a few weren't calculated. In rev-vdW-DF2 it grew the metal in 13 of 15 that did (7 if every adsorbate crowds every other, and 4 in RPBE), though two of those were only a Cu precursor's own decomposition. The count stayed at 13 until more of nitrogen's steps were added, which made it 14, but that came after these results had been seen, so the gain is no test. It grew the metal in just 2 of 12 more that had been set aside as poorer tests. It grew a conducting nitride in 2 of 10 that did, and only from 450 °C. Of 28 that gave an oxide, another nitride or nothing, it wrongly grew the conductor in 11 (4 with that crowding), and nothing in 14. With O₂ or O₃ as the only co-reactant, all 12 processes of Co, Cu, Ni and W really gave oxides, but it gave the metal in 7. It was off by a mean 122 K (23% of the absolute temperature; +89 K with its sign) in 11 lowest reported temperatures of growth, most of all on the nitrides, against 79 K for guessing their median. In 11 temperatures of decomposition, many only bounds and none on Cu or Ni, it was off by 264 K (51%; +264 K), or 135 K (26%; +84 K) with graphite, against 66 K. Those figures count as 650 °C the 2 that didn't grow below that, and the 7 that didn't decompose (1 with graphite)."], "members": [{"member": "Al(C2H5)3", "note": "For this halide the functionals may err downhill. rev-vdW-DF2's enthalpy of 1/4 [CuI]4(g) → Cu(s) + 1/2 I2(g) at 25 °C is 0.16 eV, 62% under ωB97M-V's 0.42 (which uses the metal's measured sublimation), and optB88-vdW's is near it. So their growth, above all by the precursor alone, may be false or begin too cold. Any metal from the precursor by itself grows at this compound face's rates, though it would soon cover the face, so such growth may be false. In RPBE the equations couldn't be integrated at some temperatures up to 400 °C, which count as giving no growth. In rev-vdW-DF2 CuI's dose is over 10,000 times its vapour pressure at 50 to 175 °C, so it would probably just condense there. The model doesn't let it, so any growth there may be false. At 200 to 225 °C in optB88-vdW the cycles don't settle, but swing, and their mean is given. Such swings need the model's uniform layer, and may not be real. In rev-vdW-DF2 at 175 to 200 °C a dose converts or removes nearly all of the main solid in the one layer within reach, so with a deeper reach it might go on. Near or below the simulated amounts of Cu*, C2H5* and CH*, DFT's layers rebuild the face or react, so their saturation is unsure, and a real face may go on reacting.", "rev-vdW-DF2": 0.0, "r²SCAN+rVV10": 0.0, "optB88-vdW": 0.0, "RPBE": 0.0}, {"member": "Al(CH3)2Cl and then H2", "note": "For this halide the functionals may err downhill. rev-vdW-DF2's enthalpy of 1/4 [CuI]4(g) → Cu(s) + 1/2 I2(g) at 25 °C is 0.16 eV, 62% under ωB97M-V's 0.42 (which uses the metal's measured sublimation), and optB88-vdW's is near it. So their growth, above all by the precursor alone, may be false or begin too cold. Any metal from the precursor by itself grows at this compound face's rates, though it would soon cover the face, so such growth may be false. In rev-vdW-DF2 CuI's dose is over 10,000 times its vapour pressure at 50 to 175 °C, so it would probably just condense there. The model doesn't let it, so any growth there may be false. Growth counts as self-limited at 250 to 275 °C in r²SCAN+rVV10, though it's unlimited at a lower temperature. Only thresholds tell the two apart, so it may still rise in step with the dose. Near or below the simulated amounts of Cu*, CH3*, CH* and Cl*, DFT's layers rebuild the face or react, so their saturation is unsure, and a real face may go on reacting.", "rev-vdW-DF2": 0.0, "r²SCAN+rVV10": 0.0, "optB88-vdW": 0.0, "RPBE": 0.0}, {"member": "Al(CH3)3", "note": "For this halide the functionals may err downhill. rev-vdW-DF2's enthalpy of 1/4 [CuI]4(g) → Cu(s) + 1/2 I2(g) at 25 °C is 0.16 eV, 62% under ωB97M-V's 0.42 (which uses the metal's measured sublimation), and optB88-vdW's is near it. So their growth, above all by the precursor alone, may be false or begin too cold. Any metal from the precursor by itself grows at this compound face's rates, though it would soon cover the face, so such growth may be false. In rev-vdW-DF2 CuI's dose is over 10,000 times its vapour pressure at 50 to 175 °C, so it would probably just condense there. The model doesn't let it, so any growth there may be false. Growth counts as self-limited at 225 to 300 °C in r²SCAN+rVV10, though it's unlimited at a lower temperature. Only thresholds tell the two apart, so it may still rise in step with the dose. Near or below the simulated amounts of Cu*, CH3* and CH*, DFT's layers rebuild the face or react, so their saturation is unsure, and a real face may go on reacting.", "rev-vdW-DF2": 0.0, "r²SCAN+rVV10": 0.0, "optB88-vdW": 0.0, "RPBE": 0.0}, {"member": "Al(CH3)3 and then H2", "note": "For this halide the functionals may err downhill. rev-vdW-DF2's enthalpy of 1/4 [CuI]4(g) → Cu(s) + 1/2 I2(g) at 25 °C is 0.16 eV, 62% under ωB97M-V's 0.42 (which uses the metal's measured sublimation), and optB88-vdW's is near it. So their growth, above all by the precursor alone, may be false or begin too cold. Any metal from the precursor by itself grows at this compound face's rates, though it would soon cover the face, so such growth may be false. In rev-vdW-DF2 CuI's dose is over 10,000 times its vapour pressure at 50 to 175 °C, so it would probably just condense there. The model doesn't let it, so any growth there may be false. Growth counts as self-limited at 275 to 300 °C in r²SCAN+rVV10, though it's unlimited at a lower temperature. Only thresholds tell the two apart, so it may still rise in step with the dose. Near or below the simulated amounts of Cu*, CH3* and CH*, DFT's layers rebuild the face or react, so their saturation is unsure, and a real face may go on reacting.", "rev-vdW-DF2": 0.0, "r²SCAN+rVV10": 0.0, "optB88-vdW": 0.0, "RPBE": 0.0}, {"member": "Al(CH3CH(CH2)CH3)3", "note": "For this halide the functionals may err downhill. rev-vdW-DF2's enthalpy of 1/4 [CuI]4(g) → Cu(s) + 1/2 I2(g) at 25 °C is 0.16 eV, 62% under ωB97M-V's 0.42 (which uses the metal's measured sublimation), and optB88-vdW's is near it. So their growth, above all by the precursor alone, may be false or begin too cold. Any metal from the precursor by itself grows at this compound face's rates, though it would soon cover the face, so such growth may be false. AlI3 leaves as fast as its vapour pressure in the model allows at 50 to 100 °C in optB88-vdW. That rate is an upper bound, and the pressure can be several powers of ten off, so any etching, onset or end of growth there is unsure. In rev-vdW-DF2 CuI's dose is over 10,000 times its vapour pressure at 50 to 175 °C, so it would probably just condense there. The model doesn't let it, so any growth there may be false. At 50 °C in rev-vdW-DF2; 50 to 75 °C in optB88-vdW the cycles don't settle, but swing, and their mean is given. Such swings need the model's uniform layer, and may not be real. In rev-vdW-DF2 at 50 to 275 °C a dose converts or removes nearly all of the main solid in the one layer within reach, so with a deeper reach it might go on. Near or below the simulated amounts of Cu*, CH* and I*, DFT's layers rebuild the face or react, so their saturation is unsure, and a real face may go on reacting.", "rev-vdW-DF2": 0.0, "r²SCAN+rVV10": 0.0, "optB88-vdW": 0.0, "RPBE": 0.0}, {"member": "Al(N(CH3)2)3 and then H2", "note": "For this halide the functionals may err downhill. rev-vdW-DF2's enthalpy of 1/4 [CuI]4(g) → Cu(s) + 1/2 I2(g) at 25 °C is 0.16 eV, 62% under ωB97M-V's 0.42 (which uses the metal's measured sublimation), and optB88-vdW's is near it. So their growth, above all by the precursor alone, may be false or begin too cold. Any metal from the precursor by itself grows at this compound face's rates, though it would soon cover the face, so such growth may be false. In rev-vdW-DF2 CuI's dose is over 10,000 times its vapour pressure at 50 to 175 °C, so it would probably just condense there. The model doesn't let it, so any growth there may be false. Growth counts as self-limited at 300 to 325 °C in RPBE, though it's unlimited at a lower temperature. Only thresholds tell the two apart, so it may still rise in step with the dose. At 275 to 300 °C in RPBE the cycles don't settle, but swing, and their mean is given. Such swings need the model's uniform layer, and may not be real. In rev-vdW-DF2 at 150 to 175 °C a dose converts or removes nearly all of the main solid in the one layer within reach, so with a deeper reach it might go on. Near or below the simulated amounts of Cu*, I* and N*, DFT's layers rebuild the face or react, so their saturation is unsure, and a real face may go on reacting.", "rev-vdW-DF2": 0.0, "r²SCAN+rVV10": 0.0, "optB88-vdW": 0.0, "RPBE": 0.0}, {"member": "AlCl3 and then H2", "note": "For this halide the functionals may err downhill. rev-vdW-DF2's enthalpy of 1/4 [CuI]4(g) → Cu(s) + 1/2 I2(g) at 25 °C is 0.16 eV, 62% under ωB97M-V's 0.42 (which uses the metal's measured sublimation), and optB88-vdW's is near it. So their growth, above all by the precursor alone, may be false or begin too cold. Any metal from the precursor by itself grows at this compound face's rates, though it would soon cover the face, so such growth may be false. In rev-vdW-DF2 CuI's dose is over 10,000 times its vapour pressure at 50 to 175 °C, so it would probably just condense there. The model doesn't let it, so any growth there may be false. Near or below the simulated amounts of Cu*, Cl* and I*, DFT's layers rebuild the face or react, so their saturation is unsure, and a real face may go on reacting.", "rev-vdW-DF2": 0.0, "r²SCAN+rVV10": 0.0, "optB88-vdW": 0.0, "RPBE": 0.0}, {"member": "AlH(CH3)2", "note": "For this halide the functionals may err downhill. rev-vdW-DF2's enthalpy of 1/4 [CuI]4(g) → Cu(s) + 1/2 I2(g) at 25 °C is 0.16 eV, 62% under ωB97M-V's 0.42 (which uses the metal's measured sublimation), and optB88-vdW's is near it. So their growth, above all by the precursor alone, may be false or begin too cold. Any metal from the precursor by itself grows at this compound face's rates, though it would soon cover the face, so such growth may be false. AlI3 leaves as fast as its vapour pressure in the model allows at 75 °C in optB88-vdW. That rate is an upper bound, and the pressure can be several powers of ten off, so any etching, onset or end of growth there is unsure. In rev-vdW-DF2 CuI's dose is over 10,000 times its vapour pressure at 50 to 175 °C, so it would probably just condense there. The model doesn't let it, so any growth there may be false. In rev-vdW-DF2 at 50 to 225 °C a dose converts or removes nearly all of the main solid in the one layer within reach, so with a deeper reach it might go on. Near or below the simulated amounts of Cu*, CH3*, CH* and I*, DFT's layers rebuild the face or react, so their saturation is unsure, and a real face may go on reacting.", "rev-vdW-DF2": 0.0, "r²SCAN+rVV10": 0.0, "optB88-vdW": 0.0, "RPBE": 0.0}, {"member": "AlH3(N(CH3)3)", "note": "For this halide the functionals may err downhill. rev-vdW-DF2's enthalpy of 1/4 [CuI]4(g) → Cu(s) + 1/2 I2(g) at 25 °C is 0.16 eV, 62% under ωB97M-V's 0.42 (which uses the metal's measured sublimation), and optB88-vdW's is near it. So their growth, above all by the precursor alone, may be false or begin too cold. Any metal from the precursor by itself grows at this compound face's rates, though it would soon cover the face, so such growth may be false. AlI3 leaves as fast as its vapour pressure in the model allows at 50 °C in r²SCAN+rVV10; 50 to 100 °C in optB88-vdW. That rate is an upper bound, and the pressure can be several powers of ten off, so any etching, onset or end of growth there is unsure. In rev-vdW-DF2 CuI's dose is over 10,000 times its vapour pressure at 50 to 175 °C, so it would probably just condense there. The model doesn't let it, so any growth there may be false. In rev-vdW-DF2 at 50 to 300 °C a dose converts or removes nearly all of the main solid in the one layer within reach, so with a deeper reach it might go on. Near or below the simulated amounts of Cu* and I*, DFT's layers rebuild the face or react, so their saturation is unsure, and a real face may go on reacting.", "rev-vdW-DF2": 0.0, "r²SCAN+rVV10": 0.0, "optB88-vdW": 0.0, "RPBE": 0.0}, {"member": "AlI3 and then H2", "note": "For this halide the functionals may err downhill. rev-vdW-DF2's enthalpy of 1/4 [CuI]4(g) → Cu(s) + 1/2 I2(g) at 25 °C is 0.16 eV, 62% under ωB97M-V's 0.42 (which uses the metal's measured sublimation), and optB88-vdW's is near it. So their growth, above all by the precursor alone, may be false or begin too cold. Any metal from the precursor by itself grows at this compound face's rates, though it would soon cover the face, so such growth may be false. In rev-vdW-DF2 CuI's dose is over 10,000 times its vapour pressure at 50 to 175 °C, so it would probably just condense there. The model doesn't let it, so any growth there may be false. Near or below the simulated amounts of Cu* and I*, DFT's layers rebuild the face or react, so their saturation is unsure, and a real face may go on reacting.", "rev-vdW-DF2": 0.0, "r²SCAN+rVV10": 0.0, "optB88-vdW": 0.0, "RPBE": 0.0}], "agreement": {"margin": 25.0, "all methods but RPBE": {"on_each_member's_sign": {"agree": 0, "disagree": 0, "too_close_to_tell": 10}, "on_each_pair's_order": {"agree": 0, "disagree": 0, "too_close_to_tell": 45}}, "all methods": {"on_each_member's_sign": {"agree": 0, "disagree": 0, "too_close_to_tell": 10}, "on_each_pair's_order": {"agree": 0, "disagree": 0, "too_close_to_tell": 45}}, "r²SCAN+rVV10 against rev-vdW-DF2": {"on_each_member's_sign": {"agree": 0, "disagree": 0, "too_close_to_tell": 10}, "on_each_pair's_order": {"agree": 0, "disagree": 0, "too_close_to_tell": 45}, "mean_difference": 0.0, "mean_absolute_difference_as_percent_of_the_mean_size": null, "mean_absolute_difference_in_changes_between_members_as_percent_of_their_mean_size": null}, "optB88-vdW against rev-vdW-DF2": {"on_each_member's_sign": {"agree": 0, "disagree": 0, "too_close_to_tell": 10}, "on_each_pair's_order": {"agree": 0, "disagree": 0, "too_close_to_tell": 45}, "mean_difference": 0.0, "mean_absolute_difference_as_percent_of_the_mean_size": null, "mean_absolute_difference_in_changes_between_members_as_percent_of_their_mean_size": null}, "RPBE against rev-vdW-DF2": {"on_each_member's_sign": {"agree": 0, "disagree": 0, "too_close_to_tell": 10}, "on_each_pair's_order": {"agree": 0, "disagree": 0, "too_close_to_tell": 45}, "mean_difference": 0.0, "mean_absolute_difference_as_percent_of_the_mean_size": null, "mean_absolute_difference_in_changes_between_members_as_percent_of_their_mean_size": null}}}]}